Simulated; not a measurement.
{"formula": "RaLuAgS3", "space_group": "C2/m", "property": "effective masses", "method": {"name": "r²SCAN without spin–orbit coupling or phonons, as the bare bands' conductivity masses, averaged over each edge's carriers at 300 K", "program": "The DFT code and BoltzTraP2 26.3.1", "known_error": "In our tests against HSE06 with spin–orbit coupling, r²SCAN's mean masses were 8% off for the electrons of 12 semiconductors and 13% off for the holes of nine, which were mostly too light."}, "notes": ["A carrier's mass is the harmonic mean over directions.", "The distance to the next band is the least at one k-point, among the states within 0.1 eV of the edge.", "Coordinates of k are in the reciprocal axes of the conventional cell.", "The remaining notes are on the crystal's structure and ground state.", "Nearly all the compounds of Ra from which the hull is built are copies of like elements' compounds, so a missing competing phase is likelier than usual.", "r²SCAN puts Cu's and Ag's filled d levels too high, so such a compound's gap is typically 0.6 to 1.1 eV too narrow, and can close."], "structure": {"cell": {"a": 17.516, "b": 4.043, "c": 8.668, "beta": 102.3}, "sites": [["Ag", "4i", 0.0166, 0, 0.7096], ["Ra", "4i", 0.3623, 0, 0.9299], ["Lu", "4i", 0.3369, 0, 0.424], ["S", "2a", 0, 0, 0], ["S", "2d", 0, 0.5, 0.5], ["S", "4i", 0.1734, 0, 0.7877], ["S", "4i", 0.1765, 0, 0.3752]], "relaxed_in": "r²SCAN", "starting_structure": "a guess, made by putting other elements into another crystal's structure, with its cell estimated from like compounds, by learned potentials and a fit to DFT's volumes"}, "values": {"electron_mass_mₑ": 0.47, "electron_masses_by_direction_mₑ": {"along b": 0.33, "at 2° from c": 0.41, "at 2° from the normal to the bc plane": 1.1}, "electron_density_of_states_mass_mₑ": 0.51, "effective_density_of_conduction_states_at_300_K_per_cm3": 9.2e+18, "conduction_bottom_at": "zone-boundary point k = (1, 0, 0)", "distance_to_the_next_conduction_band_eV": 0.43, "hole_mass_mₑ": 0.76, "hole_masses_by_direction_mₑ": {"along b": 0.38, "along c": 0.8, "normal to the bc plane": 14}, "hole_density_of_states_mass_mₑ": 1.2, "effective_density_of_valence_states_at_300_K_per_cm3": 3.4e+19, "valence_top_at": "Γ", "distance_to_the_next_valence_band_eV": 0.47}, "ground_state": {"method": "r²SCAN", "program": "dft", "energy_above_hull_meV_per_atom": 25, "magnetic_order": "none"}, "run_times": {"this_property": ["r²SCAN single point with band energies (12 atoms, 36 k-points, bands at 50 k-points): 56 s on 4 vCPUs (Intel Xeon).", "r²SCAN single point with band energies, 5 runs (12 atoms, 36 k-points): from 20 s (bands at 183 k-points) to 57 s (bands at 320 k-points) on 16 vCPUs, summing to 2.9 min.", "BoltzTraP2, band interpolation and Boltzmann transport (12 atoms, 3 bands, 674 irreducible k-points): 20 s on 4 vCPUs (AMD EPYC).", "Together these used 51 vCPU-minutes."]}}